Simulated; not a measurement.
{"formula": "Ca3Si9B36C", "space_group": "R3m", "property": "elastic stiffness", "method": {"name": "r²SCAN, from the stresses under strains of about 1% with the atoms relaxed, at 0 K", "program": "dft", "known_error": "In our tests of r²SCAN on semiconductors and insulators without moments, the bulk modulus was typically 6% from the measured one (167 crystals), and the shear modulus 4%, mostly too high (57)."}, "notes": ["The constants are the independent ones, in Voigt's notation, with x along a and y in the plane of a and b.", "The first three moduli are a polycrystal's, as Hill's means of Reuss's and Voigt's bounds, and they give the sound speeds and the Debye temperature. The hydrostatic bulk modulus is a single crystal's, in the limit of zero pressure. The minimum conductivity is Cahill's estimate of what vibrations alone would carry in the same solid fully disordered, at high temperature, and isn't the crystal's.", "An elastically stable crystal can still have unstable vibrations.", "The remaining notes are on the crystal's structure and ground state.", "The gap in r²SCAN is typically 20 to 30% too narrow, by our tests."], "structure": {"cell": {"a": 10.146, "c": 16.558}, "sites": [["Ca", "9b", 0.1661, 0.8339, 0], ["Si", "3a", 0, 0, 0.0945], ["Si", "3a", 0, 0, 0.2364], ["Si", "3a", 0, 0, 0.7116], ["Si", "9b", 0.1325, 0.8675, 0.2728], ["Si", "9b", 0.1999, 0.8001, 0.7288], ["B", "9b", 0.0858, 0.9142, 0.5632], ["B", "9b", 0.1432, 0.8568, 0.3982], ["B", "9b", 0.1855, 0.8145, 0.6034], ["B", "9b", 0.2366, 0.7634, 0.4367], ["B", "18c", 0.0007, 0.1783, 0.8642], ["B", "18c", 0.0069, 0.2952, 0.5518], ["B", "18c", 0.0393, 0.3631, 0.4505], ["B", "18c", 0.1603, 0.4908, 0.1356], ["C", "3a", 0, 0, 0.6006]], "relaxed_in": "r²SCAN", "starting_structure": "a guess, made by putting other elements into another crystal's structure, and relaxing or resizing it with learned potentials"}, "values": {"bulk_modulus_GPa": 168, "shear_modulus_GPa": 156, "young_modulus_GPa": 357, "poisson_ratio": 0.15, "elastically_stable": true, "elastic_constants_GPa": {"C11": 406, "C12": 61.3, "C13": 51.5, "C33": 372, "C44": 138, "C14": -17.7}, "density_g_per_cm3": 2.61, "hydrostatic_bulk_modulus_GPa": 168, "bulk_modulus_bounds_GPa": [168, 168], "shear_modulus_bounds_GPa": [154, 157], "universal_anisotropy_index": 0.12, "bulk_over_shear_modulus": 1.08, "young_moduli_along_x_y_z_GPa": [388, 388, 361], "linear_compressibilities_along_x_y_z_per_TPa": [1.9, 1.9, 2.16], "longitudinal_sound_speed_km_per_s": 12.0, "transverse_sound_speed_km_per_s": 7.72, "mean_sound_speed_km_per_s": 8.47, "debye_temperature_K": 1169, "minimum_lattice_thermal_conductivity_W_per_m_K": 3.3}, "ground_state": {"method": "r²SCAN", "program": "dft", "energy_above_hull_meV_per_atom": 0, "magnetic_order": "none"}, "run_times": {"this_property": ["r²SCAN relaxation in a fixed cell for the elastic constants, 5 runs (49 atoms, 50 k-points): from 24 s (1 step) to 61 s (5 steps) on 16 vCPUs (AMD EPYC), summing to 3.9 min."]}}